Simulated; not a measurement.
{"formula": "Hf4Rh7Sn6", "space_group": "Im-3m", "property": "plasma frequency and Fermi velocity", "method": {"name": "r²SCAN", "program": "The DFT code and BoltzTraP2 26.3.1", "known_error": "In our tests on 28 metals, its plasma frequencies missed the measured ones by 13% in the median and were mostly too high, most of all in the magnets Fe and FeSn, at 1.7 and 2.6 times the measured."}, "notes": ["BoltzTraP2 interpolated the bands from 84 irreducible k-points. The sums over the Fermi surface are at 300 K, without spin–orbit coupling. The plasma frequency is Drude's, unscreened. All electrons are taken to have one mean free path λ, which isn't calculated. Correlations that make electrons heavier are left out."], "structure": {"cell": {"a": 8.504}, "sites": [["Hf", "8c", 0.25, 0.25, 0.25], ["Rh", "2a", 0, 0, 0], ["Rh", "12d", 0.25, 0, 0.5], ["Sn", "12e", 0.3114, 0, 0]], "relaxed_in": "r²SCAN", "starting_structure": "a guess, made by putting other elements into a known structure and scaling its cell"}, "values": {"plasma_frequency_eV": 1.77, "rms_fermi_velocity_1e5_m_per_s": 2.24, "resistivity_times_mean_free_path_1e-16_ohm_m2": 37.5}, "ground_state": {"method": "r²SCAN", "program": "dft", "energy_above_hull_meV_per_atom": 142, "magnetic_order": "none"}, "notes_on_the_results": {"notes": ["On their own k-mesh, these sums have 0.43 states per eV and atom at the Fermi level."]}, "run_times": {"this_property": ["r²SCAN single point with band energies (17 atoms, 6×6×6 k-mesh, bands at 20 k-points): 38 s on 4 vCPUs (Intel Xeon).", "r²SCAN single point with band energies, 4 runs (17 atoms, 6×6×6 k-mesh): from 14 s (bands at 35 k-points) to 58 s (bands at 320 k-points) on 16 vCPUs (Intel Xeon), summing to 2.5 min.", "BoltzTraP2, band interpolation and Boltzmann transport, 3 runs (17 atoms, 7 bands): from 3 s (20 irreducible k-points) to 3 s (84 irreducible k-points) on 4 vCPUs (Intel Xeon), summing to 9 s.", "Together these used 44 vCPU-minutes."]}}